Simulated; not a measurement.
{"formula": "TaNb3Se8", "space_group": "Pm", "property": "effective masses", "method": {"name": "r²SCAN+rVV10 without spin–orbit coupling or phonons, as the bare bands' conductivity masses, averaged over each edge's carriers at 300 K", "program": "The DFT code and BoltzTraP2 26.3.1"}, "notes": ["The layers lie in the ab plane.", "A carrier's mass is the harmonic mean over directions.", "The distance to the next band is the least at one k-point, among the states within 0.1 eV of the edge.", "Spin–orbit coupling on its heavy atoms can change the masses markedly.", "The moments are held in their order, which a real crystal may have lost at 300 K. Another order, even of nearly the same energy, can halve or double a heavy mass.", "The remaining notes are on the crystal's structure and ground state.", "The ground state's band edges weren't searched for again with spin–orbit coupling, so its gap with that may be too wide. The ground state's two gaps alone don't show whether spin–orbit coupling has inverted the bands.", "r²SCAN+rVV10 can choose the wrong magnetic order, or give one to a crystal that really has none."], "caution": "Some of these results are doubtful; see the notes after them.", "structure": {"cell": {"a": 5.997, "b": 3.466, "c": 13.096, "beta": 98.81}, "sites": [["Ta", "1a", 0, 0, 0], ["Nb", "1a", 0.4962, 0, 0.4999], ["Nb", "1b", 0.495, 0.5, 0.9999], ["Nb", "1b", 0.9989, 0.5, 0.5], ["Se", "1a", 0.2846, 0, 0.87], ["Se", "1a", 0.3716, 0, 0.1295], ["Se", "1a", 0.7874, 0, 0.3712], ["Se", "1a", 0.8732, 0, 0.6282], ["Se", "1b", 0.2865, 0.5, 0.3701], ["Se", "1b", 0.3734, 0.5, 0.6294], ["Se", "1b", 0.7891, 0.5, 0.8719], ["Se", "1b", 0.8744, 0.5, 0.1276]], "relaxed_in": "r²SCAN+rVV10", "starting_structure": "a guess, made by putting other elements into another crystal's structure, and relaxing or resizing it with learned potentials"}, "values": {"electron_mass_mₑ": 3.1, "electron_masses_by_direction_mₑ": {"along b": 1.7, "along a": 2.8, "normal to the ab plane": 36}, "electron_mass_within_layers_mₑ": 2.1, "electron_density_of_states_mass_mₑ": 5.5, "effective_density_of_conduction_states_at_300_K_per_cm3": 3.3e+20, "distance_to_the_next_conduction_band_of_its_spin_eV": 0.03, "hole_mass_mₑ": 2.7, "hole_masses_by_direction_mₑ": {"along b": 1.2, "at 3° from a": 4.4, "at 3° from the normal to the ab plane": 18}, "hole_mass_within_layers_mₑ": 1.9, "hole_density_of_states_mass_mₑ": 6.4, "effective_density_of_valence_states_at_300_K_per_cm3": 4.1e+20, "distance_to_the_next_valence_band_of_its_spin_eV": 0.01}, "ground_state": {"method": "r²SCAN+rVV10", "program": "dft", "energy_above_hull_meV_per_atom": 0, "magnetic_order": "antiferromagnetic"}, "notes_on_the_results": {"notes": ["The gap of these bands, 0.25 eV, is well under HSE06's, 0.61, but HSE06 can overstate the gaps of such compounds, so either may be the nearer.", "The real crystal may be a metal, without these band edges.", "The magnetic cell is twice as large as the crystal's primitive cell. That folds the bands, so the next band can be the same one, brought from another wavevector.", "The remaining notes are on the crystal's structure and ground state.", "Calculated moments can open a gap as narrow as this crystal's in one that is really a metal, as r²SCAN's do in TaSe₂, though a real gap may also be wider."], "on_the_method": {"known_error": "We have no test on magnets or on bands as narrow as its electrons', whose masses depend strongly on the functional, and whose real carriers often hop as small polarons."}}, "run_times": {"this_property": ["r²SCAN+rVV10 single point with band energies, 7 runs (24 atoms, 160 k-points, spin-polarised): from 78 s (bands at 1 k-point) to 8.3 min (bands at 320 k-points) on 16 vCPUs (AMD EPYC), summing to 37 min.", "BoltzTraP2, band interpolation and Boltzmann transport (24 atoms, 20 bands, 770 irreducible k-points): 24 s on 4 vCPUs (Intel Xeon).", "Together these used 10 vCPU-hours."]}}